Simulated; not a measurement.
{"property": "how strain changes a point defect's energies", "host": "bixbyite In2O3", "formula": "In2O3", "defect": "F on a site of O paired with Si on a site of In", "symbol": "F_O–Si_In", "method": "Plane-wave PAW DFT, in a supercell of 160 sites with one k-point away from Γ, Gaussian smearing of 0.01 eV and no symmetry, at 0 K and without vibrations, dispersion or spin–orbit coupling. Each charge starts from its own lowest site, structure and spin, which a search of many sites, rebonded shapes and random moves had found in r²SCAN and HSE06, without strain and with an older build. HSE06 relaxed the atoms to 0.005 eV/Å without strain, and to 0.01 at each strain of the series. DD-r²SCAN and r²SCAN each moved the atoms again, without strain. Each method has its own lattice and elastic constants, and its cutoff's middle is 510 eV in HSE06, 570 eV in DD-r²SCAN and 570 eV in r²SCAN. DD-r²SCAN is a dielectric-dependent global hybrid on r²SCAN, whose 23.2% of exact exchange is the inverse of r²SCAN's optical permittivity. Each relaxed cell was searched for lower electronic states. A strained one starts from the unstrained structure and magnetic order, so another form may come lower under strain. Dipoles come from the stress less the perfect supercell's, averaged over the defect's own symmetry. Charged formation energies have Kumagai and Oba's correction, with r²SCAN's static permittivity and its slope in the strain. Their dipoles take the band edge's own slope, in place of the program's estimated offset.", "known_error": "Against measurements, and as a share of their mean size, HSE06 missed the volumes of 12 dopants in Si, Ge, GaAs and diamond by 20% on average, the pressure shifts of 16 levels in Si, Ge, GaAs and InP by 19%, and the traceless dipoles of 6 defects in Si and diamond by 26%, with every clear sign right. Most of those levels' shifts are largely the band's own. No other host was checked, and so no oxide or nitride.", "definitions": "Strain and stress are positive in tension. The conventional cell's a lies along x and its b in the plane of x and y, and tensors are listed as xx, yy, zz, yz, xz and xy. The elastic dipole is minus the formation energy's slope in the strain, with the atoms' chemical potentials fixed. The relaxation volume is that energy's slope in the pressure, where 1 Å³ is 6.24 meV/GPa. It's the crystal's change of volume at a fixed number of sites. An atom's listed neighbours are only its nearest, and may leave out bonds that are over about a tenth longer. A charged defect's values depend on where its electrons go, and have the Fermi level tied to the valence band's top unless they name the conduction band. Where a strain splits either edge, dipoles and slopes take its mean, while the series takes the highest valence state and the lowest conduction one. Under biaxial strain the crystal is a film on the named plane with a free face, and under uniaxial stress a bar along the named direction with free sides, both by linear elasticity. Slopes are for the printed orientation under each equivalent plane or direction. The series takes at each sign the one that lowers the energy most, as if the defect could turn. The values hold only for the printed form and its copies under the host's symmetry. Any form on an unlike site or along an unlike bond wasn't strained, though it can lie close in energy and have slopes of the other sign.", "notes": [], "host_crystal": {"space_group": "Ia-3", "a_b_c_Å": {"HSE06": [10.139, 10.139, 10.139], "DD-r²SCAN": [10.079, 10.079, 10.079], "r²SCAN": [10.157, 10.157, 10.157]}, "volume_per_atom_Å3": {"HSE06": 13.03, "DD-r²SCAN": 12.8, "r²SCAN": 13.1}, "bulk_modulus_GPa": {"HSE06": 171, "DD-r²SCAN": 186, "r²SCAN": 169}, "elastic_constants_in_HSE06_GPa": {"C11": 260, "C12": 127, "C44": 67}, "band_gap_eV": {"HSE06": 2.64, "DD-r²SCAN": 3.67, "r²SCAN": 1.67}, "gap_under_pressure_meV_per_GPa": {"HSE06": 37.1, "DD-r²SCAN": 35.6, "r²SCAN": 33.7}, "dipole_to_add_per_unit_charge_for_the_conduction_band_in_HSE06_eV": [6.3, 6.3, 6.3, 0.0, 0.0, 0.0]}, "states": [{"charge": 2, "net_spin_μB": 0, "structure_in_HSE06": {"point_group_within_0.1_Å": "1", "in_words": "One F has 3 In at 2.15 to 2.23 Å, and lies 0.45 Å from a site of O, which in the perfect crystal has 4 neighbours at a mean 2.18 Å. One Si has 4 O at 1.67 to 1.69 Å, and lies 0.29 Å from a site of In, which in the perfect crystal has 6 neighbours at a mean 2.19 Å. The host's other largest moves are O by 0.68 Å, O by 0.64 Å and O by 0.30 Å.", "nearest_atoms_Å": ["F -0.84 -0.72 -0.86", "Si 0.84 0.72 0.86", "O 1.91 1.65 1.73", "O 0.03 1.73 -0.21", "O -0.01 -0.41 1.77", "O 1.87 -0.28 -0.05", "In -1.66 1.11 -1.67", "In -1.61 -1.81 0.91", "In 0.98 -1.90 -1.36"]}, "Bader_charges_and_volumes_in_HSE06": "F -0.81 e and 11.9 Å³; Si +3.27 e and 3.1 Å³; the perfect host's In +1.97 e and 12.1 Å³; the perfect host's O -1.32 e and 13.6 Å³", "elastic_dipole_eV": {"HSE06": [-8.6, -5.8, -5.3, 1.0, -1.3, -2.6], "DD-r²SCAN": [-9.6, -6.7, -6.2, 1.3, -1.4, -2.5], "r²SCAN": [-8.7, -5.9, -5.6, 1.3, -1.2, -2.3]}, "relaxation_volume_Å3": {"HSE06": -6.2, "DD-r²SCAN": -6.5, "r²SCAN": -6.4}, "relaxation_volume_with_the_Fermi_level_at_the_conduction_band_Å3": {"HSE06": 5.7, "DD-r²SCAN": 4.9, "r²SCAN": 4.4}, "slopes_of_the_formation_energy": {"meV_per_%_of_biaxial_strain": {"(0 0 1)": {"HSE06": 92, "DD-r²SCAN": 100, "r²SCAN": 90}, "(0 1 0)": {"HSE06": 83, "DD-r²SCAN": 91, "r²SCAN": 83}, "(1 0 0)": {"HSE06": 26, "DD-r²SCAN": 32, "r²SCAN": 28}}, "meV_per_%_of_strain_under_uniaxial_stress": {"[1 1 0]": {"HSE06": 65, "DD-r²SCAN": 67, "r²SCAN": 61}, "[1 -1 0]": {"HSE06": -3, "DD-r²SCAN": 2, "r²SCAN": 1}, "[1 0 -1]": {"HSE06": 11, "DD-r²SCAN": 13, "r²SCAN": 12}, "[1 0 1]": {"HSE06": 45, "DD-r²SCAN": 49, "r²SCAN": 45}, "[0 1 -1]": {"HSE06": 22, "DD-r²SCAN": 28, "r²SCAN": 27}, "[0 1 1]": {"HSE06": -4, "DD-r²SCAN": -6, "r²SCAN": -7}}}}], "agreement_of_the_methods": "Each of the defect's volumes and slopes has 3 methods. Of the 9 that aren't close to zero, they agree on every sign, and their range is a median 9% of the largest size.", "series_in_HSE06": {"hydrostatic_pressure": {"volume_change_%": [-1.5, 0.0, 1.5], "pressure_GPa": [2.66, 0.0, -2.47], "band_gap_eV": [2.734, 2.637, 2.543], "charge_+2": {"change_in_formation_energy_meV": [-103, 0, 86], "the_same_at_the_conduction_band_meV": [90, 0, -103], "mean_distance_from_F_to_its_3_nearest_In_Å": [2.19, 2.201, 2.212], "mean_distance_from_Si_to_its_4_nearest_O_Å": [1.682, 1.682, 1.683]}}, "biaxial_strain_on_(0 0 1)_unless_another_is_named": {"strain_%": [-2.0, -1.0, 0.0, 1.0, 2.0], "stress_GPa": [-5.54, -2.7, 0.0, 2.56, 4.99], "volume_change_per_unit_strain": 1.02, "band_gap_eV": [2.72, 2.685, 2.637, 2.558, 2.467], "rise_of_the_valence_top_beyond_its_mean_slope_meV": [38, 15, 0, 13, 33], "charge_+2": {"plane": ["(0 0 1)", "(0 0 1)", null, "(1 0 0)", "(1 0 0)"], "change_in_formation_energy_meV": [-152, -72, 0, 36, 63], "the_same_at_the_conduction_band_meV": [13, 23, 0, -123, -278], "mean_distance_from_F_to_its_3_nearest_In_Å": [2.183, 2.192, 2.201, 2.209, 2.217], "mean_distance_from_Si_to_its_4_nearest_O_Å": [1.678, 1.68, 1.682, 1.681, 1.68]}}, "uniaxial_stress_along_[1 1 0]_unless_another_is_named": {"strain_%": [-1.0, 0.0, 1.0], "stress_GPa": [-1.81, 0.0, 1.74], "volume_change_per_unit_strain": 0.35, "band_gap_eV": [2.654, 2.637, 2.612], "rise_of_the_valence_top_beyond_its_mean_slope_meV": [5, 0, 3], "charge_+2": {"direction": ["[1 1 0]", null, "[0 1 1]"], "change_in_formation_energy_meV": [-58, 0, -1], "the_same_at_the_conduction_band_meV": [-25, 0, -52], "mean_distance_from_F_to_its_3_nearest_In_Å": [2.202, 2.201, 2.199], "mean_distance_from_Si_to_its_4_nearest_O_Å": [1.68, 1.682, 1.681]}}}, "run_times": ["HSE06 relaxation and search for lower states of the perfect supercell, in the DFT code (160 atoms): 33 s on one H200.", "HSE06 relaxation and search for lower states, in the DFT code (160 atoms): 1,249 s on 16 vCPUs (Intel Xeon 6975P-C).", "HSE06 relaxations and searches for lower states under strain of the perfect supercell, in the DFT code (160 atoms): 53 s on one H100.", "HSE06 relaxations and searches for lower states under strain of the perfect supercell, in the DFT code, 4 runs (160 atoms): 56 to 116 s each on one H200.", "HSE06 relaxations and searches for lower states under strain, in the DFT code (160 atoms): 16,284 s on 16 vCPUs (Intel Xeon).", "DD-r²SCAN relaxation and search for lower states of the perfect supercell, in the DFT code (160 atoms): 50 s on one H100.", "DD-r²SCAN relaxation and search for lower states, in the DFT code (160 atoms): 46 s on one H100.", "r²SCAN relaxation and search for lower states of the perfect supercell, in the DFT code (160 atoms): 91 s on 16 vCPUs (AMD EPYC).", "r²SCAN relaxation and search for lower states, in the DFT code (160 atoms): 178 s on 16 vCPUs (Intel Xeon)."]}